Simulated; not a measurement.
{"formula": "Ba2Ti4O9F2", "space_group": "C2/m", "property": "Bader charges", "method": {"name": "r²SCAN, with Bader's analysis of the density", "program": "our DFT code", "known_error": "In our tests on over 100 crystals, our DFT code's and VASP's mean charges of an element differed by 0.01 e in the median, and by about 0.3 e at most, in perchlorates, where our DFT code's match a calculation with all the electrons."}, "notes": ["Sites are numbered by element in the order of the structure's list, and are given only where an element's atoms differ by 0.05 e or more.", "A Bader charge is not an oxidation state: in a salt it's usually smaller, and in an alloy it also counts how the atoms share the space.", "Our own script averages the atoms' charges, and gives any maximum of the density on a bond between two like atoms of a non-metal or metalloid to those atoms.", "The remaining notes are on the crystal's structure and ground state.", "The gap in r²SCAN is typically 20 to 30% too narrow, by our tests."], "values": {"mean_charges_e": {"Ba": 1.67, "Ti": 2.33, "O": -1.22, "F": -0.83}, "charges_of_unlike_sites_e": {"O1": -1.27, "O2": -1.19, "O3": -1.17, "O4": -1.26, "O5": -1.23}, "mean_basin_volumes_Å3": {"Ba": 21.9, "Ti": 7.0, "O": 13.3, "F": 12.8}}, "structure": {"cell": {"a": 14.779, "b": 3.906, "c": 10.372, "beta": 133.64}, "sites": [["Ba", "4i", 0.4267, 0, 0.1461], ["Ti", "4i", 0.1182, 0, 0.5467], ["Ti", "4i", 0.1665, 0, 0.2333], ["O", "2a", 0, 0, 0], ["O", "4i", 0.0618, 0, 0.6602], ["O", "4i", 0.1194, 0, 0.35], ["O", "4i", 0.3045, 0, 0.7565], ["O", "4i", 0.3536, 0, 0.4359], ["F", "4i", 0.2154, 0, 0.0759]], "relaxed_in": "r²SCAN", "starting_structure": "a guess, made by putting other elements into another crystal's structure, and relaxing or resizing it with learned potentials"}, "ground_state": {"method": "r²SCAN", "program": "our DFT code", "energy_above_hull_meV_per_atom": 2, "magnetic_order": "none"}, "run_times": {"this_property": ["Our DFT code, r²SCAN single point with Bader charges (17 atoms, 180 k-points): 11 s on 16 vCPUs (AMD EPYC)."]}}